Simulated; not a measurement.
{"title": "Diffusion of Re through TiN, as an interstitial", "series": ["Guests in TiN, between the sites", "Re in conducting nitrides, between the sites"], "method": "Plane-wave PAW DFT in our DFT code, in a neutral periodic cell of the ideal crystal, of fixed size, at 0 K, with no zero-point energy or spin–orbit coupling. The learned potential PET-OMat-S 1.0 proposed starting structures, and gives none of the values. r²SCAN relaxed them with quicker settings: a 2×2×2 k-mesh, a smearing of 0.2 eV, coarser grids, larger cores for a host's late metals, and plane waves that fade out around 390 eV. r²SCAN's energies are single points at those structures, on a 6×6×6 mesh (interpolated from a coarser one) with that cutoff at 510 eV and a search for lower electronic and magnetic states, and are extrapolated from a smearing of 0.1 eV to none. PBEsol, RPBE and optB86b-vdW gave single points on the coarse mesh, with spin only where r²SCAN has moments and with those structures stretched to each one's own lattice, and take r²SCAN's correction for the mesh.", "search": "The potential found 8 forms and tried 35 paths between them. r²SCAN then made 9 relaxations, screened the saddles that could matter by single points, and made 2 climbing-image elastic bands, from bent starts. No saddle's vibrations were calculated. The search lets the guest push out a host atom that stays near, but adds no other defect to the ideal crystal. This is diffusion through the perfect lattice, while in a real film grain boundaries are often much faster.", "definitions": "The migration barrier is the highest saddle of the lowest path found on which the guest can travel without end, over the defect's lowest form. The highest saddle over the guest's own element is the solution energy plus the barrier. The guest comes from hexagonal close-packed Re. A relaxation volume is by how much the defect would swell a free crystal, and directions are on the conventional cell's three axes.", "known_errors": "Interstitials' barriers in compounds haven't been checked against measurements. In tests, a final mesh 1.6 times as dense moved 9 barriers by 0.01 eV on average (0.4% of their size, and 0.03 eV at most), and 21 vacancies' formation energies by 0.03 eV on average (1.4% of their size, and 0.13 eV at most). Cells of twice the size moved 14 barriers by 0.09 eV on average (3.0% of their size, and 0.39 eV at most), and 12 vacancies' formation energies by 0.07 eV on average (2.3% of their size, and 0.29 eV at most). VASP in our DFT code's place moved 7 barriers by 0.01 eV on average (0.3% of their size, and 0.02 eV at most), and 4 vacancies' formation energies by 0.01 eV on average (0.3% of their size, and 0.02 eV at most). The search can miss a lower path or form. Of 53 routes that a test searched again, twice as hard and with other potentials, 4 ended with a saddle or a resting form over 0.1 eV lower, and 2 with one that much higher, by up to 23% of the barrier. ", "host": {"name": "TiN", "structure": "rock salt", "space_group": "Fm-3m (225)", "r²SCAN lattice constants, Å": [4.232, 4.232, 4.232], "r²SCAN bulk modulus, GPa": 296, "supercell": "128 sites, at least 11.97 Å from their images", "formation energy, eV per atom": {"r²SCAN": -1.95, "PBEsol": -1.93, "RPBE": -1.52, "optB86b-vdW": -1.94}, "r²SCAN mean Bader charges, e": {"Ti": 1.83, "N": -1.83}, "r²SCAN chemical potentials, in eV from the pure elements'": {"Ti-rich (where N vacancies cost nothing)": {"Ti": -0.89, "N": -3.01}, "N-rich (where Ti vacancies cost nothing)": {"Ti": -3.11, "N": -0.8}}}, "values": {"migration barrier, eV": {"r²SCAN": 1.25, "PBEsol": 1.35, "RPBE": 1.22, "optB86b-vdW": 1.28}, "solution energy, eV": {"r²SCAN": 11.11, "PBEsol": 11.08, "RPBE": 10.33, "optB86b-vdW": 10.85}, "highest saddle over the guest's own element, eV": {"r²SCAN": 12.36, "PBEsol": 12.43, "RPBE": 11.54, "optB86b-vdW": 12.13}, "directions": "That barrier is for travel in all three dimensions.", "agreement": "r²SCAN, PBEsol, RPBE and optB86b-vdW put the migration barrier from 1.22 to 1.35 eV, a spread of 10% of r²SCAN's value."}, "rates": {"about": "Each is log₁₀ of a rate in s⁻¹, as ν exp(−E/kT) with that functional's energy. ν is 4.4 THz, the frequency in a sine-shaped well of the limiting hop's r²SCAN height, length and mass. That leaves out the entropy and the number of equivalent hops, which can add two or more decades, and an error of 0.1 eV is 0.75 decades at 400 °C.", "one interstitial's passages over the highest saddle": {"100 °C": {"r²SCAN": -4.2, "PBEsol": -5.6, "RPBE": -3.8, "optB86b-vdW": -4.7}, "400 °C": {"r²SCAN": 3.3, "PBEsol": 2.5, "RPBE": 3.5, "optB86b-vdW": 3.0}, "800 °C": {"r²SCAN": 6.8, "PBEsol": 6.3, "RPBE": 6.9, "optB86b-vdW": 6.6}}}, "the lowest form, in r²SCAN": {"form": "The guest lies off the sites, 1.05 Å from the nearest. Empty or shared site: Ti (1.0 Å from the guest). An atom of Ti (2.1 Å from the guest) lies off the sites, 1.91 Å from an atom of N.", "guest's nearest atoms' distances, Å": {"N": [1.94, 1.94, 1.94], "Ti": [2.14, 2.46, 2.46, 2.46]}, "guest's Bader charge, e": 0.48, "guest's Bader volume, Å³": 13.6, "guest's moment, μB": 0.0, "relaxation volume, Å³": 25.9, "atoms around the guest (x y z from it, Å)": "N -1.74 0.60 0.60; N 0.60 -1.74 0.60; N 0.60 0.60 -1.74; Ti 1.24 1.24 1.24; Ti -1.67 -1.67 0.66; Ti -1.67 0.66 -1.67; Ti 0.66 -1.67 -1.67; N -1.55 -1.55 -1.56; N 0.66 2.96 0.66; N 2.96 0.66 0.66; N 0.67 0.66 2.96; Ti -1.48 0.60 2.70; Ti 0.60 -1.48 2.70; Ti -1.48 2.71 0.60; Ti 2.71 -1.48 0.60; Ti 0.60 2.71 -1.49; Ti 2.71 0.60 -1.49; N -1.52 -1.52 2.73; N -1.52 2.73 -1.52; N 2.73 -1.52 -1.52"}, "the highest saddle, in r²SCAN": {"on a hop in which": "the guest moves 1.28 Å", "guest's nearest atoms' distances, Å": {"N": [1.97, 1.97, 2.24, 2.24], "Ti": [2.19, 2.2, 2.46, 2.46]}, "guest's Bader charge, e": 0.34, "guest's Bader volume, Å³": 13.3, "guest's moment, μB": 0.0, "relaxation volume, Å³": 27.3, "atoms around the guest (x y z from it, Å)": "N -1.36 1.36 0.42; N 1.36 -1.36 0.42; Ti -1.47 -1.47 0.70; Ti 1.47 1.47 0.69; N -1.07 -1.07 -1.65; N 1.08 1.08 -1.65; Ti -1.20 1.20 -1.78; Ti 1.20 -1.20 -1.78; Ti -1.01 1.02 2.47; Ti 1.02 -1.01 2.47; N -1.14 -1.14 2.65; N 1.14 1.14 2.65; Ti 1.11 -3.28 0.49; Ti -3.28 1.11 0.49; Ti -1.11 3.28 0.49; Ti 3.28 -1.10 0.49"}, "path": {"about": "Energies here are r²SCAN's with the quicker settings, over form A, which is the lowest with the final ones. These hops can be repeated without end, and each round advances the guest by 1.5 Å along [0 1 -1] on average.", "forms": {"A": {"energy, eV": 0.0, "form": "The guest lies off the sites, 1.05 Å from the nearest. Empty or shared site: Ti (1.0 Å from the guest). An atom of Ti (2.1 Å from the guest) lies off the sites, 1.91 Å from an atom of N."}}, "hops": [{"from": "A", "to": "A", "in which": "an atom of Ti moves 1.26 Å and the guest moves 1.21 Å", "top, eV": 1.07}, {"from": "A", "to": "A", "in which": "the guest moves 1.28 Å", "top, eV": 1.22}]}, "run_times": ["r²SCAN relaxation of the perfect supercell, in our DFT code (128 atoms): 56 s on 16 vCPUs (AMD EPYC).", "r²SCAN single points at the full cutoff, on the fine mesh with a search for lower electronic states, and on the coarse mesh, in our DFT code (128 atoms): 344 s on 32 vCPUs (AMD EPYC).", "single points in PBEsol, RPBE, optB86b-vdW, in our DFT code (128 atoms): 128 s on 8 vCPUs (AMD EPYC).", "relaxations of a reference crystal or molecule in each functional, in our DFT code, 8 runs (2 atoms): 6 to 15 s each on 8 vCPUs (AMD EPYC).", "a search for forms and paths with the learned potential PET-OMat-S 1.0, which only proposes structures (129 atoms): 951 s on 8 vCPUs (AMD EPYC).", "a stretch of the search for the lowest path, which is many r²SCAN relaxations and elastic bands, in our DFT code (129 atoms): 90 s on one H100.", "r²SCAN single points at the full cutoff, on the fine mesh with a search for lower electronic states, and on the coarse mesh, in our DFT code, 3 runs (129 atoms): 36 to 43 s each on one H100.", "single points in PBEsol, RPBE, optB86b-vdW, in our DFT code (129 atoms): 19 s on one H100."]}